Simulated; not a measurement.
{"formula": "Au2PoS", "space_group": "Cm", "property": "orbital make-up of the electronic states", "method": {"name": "r²SCAN+rVV10, with Löwdin's projections of the states", "program": "our DFT code", "known_error": "In our tests on 61 crystals, our DFT code and VASP agreed within 0.05 eV on a centre and 1 point on a share nine times in ten, but another choice of orbitals often changes a share by 10 to 60% of itself, and typically moves a centre by 0.1 eV, or by 0.3 for an early metal's d and 0.7 for a metal's p."}, "notes": ["Our DFT code projects the states on free atoms' orbitals, made orthogonal by Löwdin's method, and our own script averages over energy, so counts and shares are approximate.", "A shell's centre is the mean energy of the middle 80% of its filled states, over all its element's atoms, and its marks are the means around their 10% and 90% points. Its count includes its share of the bonds, so a formally empty shell has one too.", "Energies are from the Fermi level, and states are counted down to −12 eV, or −17 for Po 6p and S 3p. A shell may have gaps between its marks, so its centre is a mean and needn't be a level. Weight in a distant band can pull a mark far out, and the centre too.", "Densities of states are of both spins, and are converged to about 5%, except beside narrow peaks and in dips. Those at the Fermi level are averaged over about 0.1 eV, so beside a steep edge they take in its tail.", "The rest of the states lies in shells that aren't named, such as most elements' outer s, or in no orbital, as between the atoms. Most metals' empty p shells aren't projected on, so their neighbours' counts and shares take in part of that weight.", "These states are calculated without spin–orbit coupling, which would split Au 5d and Po 6p.", "The remaining notes are on the crystal's structure and ground state.", "Nearly all the compounds of Po from which the hull is built are copies of like elements' compounds, so a missing competing phase is likelier than usual."], "structure": {"cell": {"a": 8.212, "b": 3.832, "c": 6.528, "beta": 107.92}, "sites": [["Au", "2a", 0, 0, 0], ["Au", "2a", 0.5049, 0, 0.5474], ["Po", "2a", 0.6887, 0, 0.2702], ["S", "2a", 0.3486, 0, 0.7926]], "relaxed_in": "r²SCAN+rVV10", "starting_structure": "a guess, made by putting other elements into another crystal's structure, with its cell estimated from like compounds, by learned potentials and a fit to DFT's volumes"}, "values": {"filled_shells": {"Au 5d": {"electrons_per_atom": 9.5, "centre_eV": -4.17, "lower_mark_eV": -6.0, "upper_mark_eV": -2.6}, "Po 6p": {"electrons_per_atom": 4.0, "centre_eV": -3.42, "lower_mark_eV": -6.3, "upper_mark_eV": -1.0}, "S 3p": {"electrons_per_atom": 4.7, "centre_eV": -3.68, "lower_mark_eV": -6.5, "upper_mark_eV": -1.1}}, "states_at_the_fermi_level_per_eV_per_atom": 0.14, "mean_states_per_eV_per_atom_in_ranges_from_the_fermi_level": {"−1.5 to 0 eV": 0.45, "−0.3 to 0 eV": 0.15, "0 to 0.3 eV": 0.11, "0 to 1.5 eV": 0.29}, "shares_at_the_fermi_level_percent": {"Po 6p": 42, "S 3p": 27, "Au 5d": 20, "the rest": 11}, "states_at_the_fermi_level_per_eV_per_atom_of_its_element": {"Au 5d": 0.054, "Po 6p": 0.23, "S 3p": 0.15}}, "ground_state": {"method": "r²SCAN+rVV10", "program": "our DFT code", "energy_above_hull_meV_per_atom": 46, "magnetic_order": "none"}, "notes_on_the_results": {"notes": ["Within 1.5 eV of the Fermi level the density of states, per eV and atom and averaged over about 0.1 eV, is highest (1.08) at −1.35 eV. Within 1.5 eV of the Fermi level it is lowest (0.11) at +0.15 eV."]}, "run_times": {"this_property": ["Our DFT code, r²SCAN+rVV10 single point with density of states (4 atoms, 600 k-points, 3,971-point k-mesh for the density of states): 59 s on 16 vCPUs (Intel Xeon)."]}}